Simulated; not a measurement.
{"property": "how strain changes a point defect's energies", "host": "wurtzite GaN", "formula": "GaN", "defect": "Be on a site of Ga paired with P on a site of N", "symbol": "Be_Ga–P_N", "method": "Plane-wave PAW DFT, in a supercell of 300 sites with one k-point at Γ, Gaussian smearing of 0.01 eV and no symmetry, at 0 K and without vibrations, dispersion or spin–orbit coupling. Each charge starts from its own lowest site, structure and spin, which a search of many sites, rebonded shapes and random moves had found in r²SCAN and HSE06, without strain and with an older build. HSE06 relaxed the atoms to 0.005 eV/Å without strain, and to 0.01 at each strain of the series. DD-r²SCAN and r²SCAN each moved the atoms again, without strain. Each method has its own lattice and elastic constants, and its cutoff's middle is 510 eV in HSE06, 570 eV in DD-r²SCAN and 570 eV in r²SCAN. DD-r²SCAN is a dielectric-dependent global hybrid on r²SCAN, whose 18.4% of exact exchange is the inverse of r²SCAN's optical permittivity. G₀W₀ gives only the slope of the host's gap, on r²SCAN's orbitals and lattice and among 6×6×2 k-points, and warned that its gap or screening isn't converged. Each relaxed cell was searched for lower electronic states, with an open shell's net spin held. A strained one starts from the unstrained structure and magnetic order, so another form may come lower under strain. Dipoles come from the stress less the perfect supercell's, averaged over the defect's own symmetry. Charged formation energies have Kumagai and Oba's correction, with r²SCAN's static permittivity and its slope in the strain. Their dipoles take the band edge's own slope, in place of the program's estimated offset.", "known_error": "Against measurements, and as a share of their mean size, HSE06 missed the volumes of 12 dopants in Si, Ge, GaAs and diamond by 20% on average, the pressure shifts of 16 levels in Si, Ge, GaAs and InP by 19%, and the traceless dipoles of 6 defects in Si and diamond by 26%, with every clear sign right. Most of those levels' shifts are largely the band's own. No other host was checked, and so no oxide or nitride.", "definitions": "Strain and stress are positive in tension. The conventional cell's a lies along x and its b in the plane of x and y, and tensors are listed as xx, yy, zz, yz, xz and xy. The elastic dipole is minus the formation energy's slope in the strain, with the atoms' chemical potentials fixed. The relaxation volume is that energy's slope in the pressure, where 1 Å³ is 6.24 meV/GPa. It's the crystal's change of volume at a fixed number of sites. An atom's listed neighbours are only its nearest, and may leave out bonds that are over about a tenth longer. A charged defect's values depend on where its electrons go, and have the Fermi level tied to the valence band's top unless they name the conduction band. Where a strain splits either edge, dipoles and slopes take its mean, while the series takes the highest valence state and the lowest conduction one. Under biaxial strain the crystal is a film on the named plane with a free face, and under uniaxial stress a bar along the named direction with free sides, both by linear elasticity. Slopes are for the printed orientation under each equivalent plane or direction. The series takes at each sign the one that lowers the energy most, as if the defect could turn. Each charge is oriented and turned by itself, so the difference of two charges' printed slopes needn't be a level's. The values hold only for the printed form and its copies under the host's symmetry. Any form on an unlike site or along an unlike bond (basal instead of along c, or the reverse) wasn't strained, though it can lie close in energy and have slopes of the other sign.", "notes": ["By the search it can also take the charge +5, at which it wasn't strained."], "host_crystal": {"space_group": "P6_3mc", "a_b_c_Å": {"HSE06": [3.185, 3.185, 5.178], "DD-r²SCAN": [3.171, 3.171, 5.157], "r²SCAN": [3.184, 3.184, 5.184]}, "volume_per_atom_Å3": {"HSE06": 11.37, "DD-r²SCAN": 11.23, "r²SCAN": 11.38}, "bulk_modulus_GPa": {"HSE06": 199, "DD-r²SCAN": 209, "r²SCAN": 196}, "elastic_constants_in_HSE06_GPa": {"C11": 368, "C12": 134, "C13": 96, "C33": 402, "C44": 101, "C66": 117}, "band_gap_eV": {"HSE06": 3.22, "DD-r²SCAN": 3.81, "r²SCAN": 2.37}, "gap_under_pressure_meV_per_GPa": {"HSE06": 38.6, "DD-r²SCAN": 37.6, "r²SCAN": 35.7, "G₀W₀": 46.2}, "dipole_to_add_per_unit_charge_for_the_conduction_band_in_HSE06_eV": [5.9, 5.9, 11.2, 0.0, 0.0, 0.0]}, "states": [{"charge": 1, "net_spin_μB": 0, "structure_in_HSE06": {"point_group_within_0.1_Å": "1", "in_words": "One P has 1 N at 1.85 Å, 1 Be at 2.14 Å and 2 Ga at 2.24 to 2.25 Å, and lies 0.56 Å from a site of N, which in the perfect crystal has 4 neighbours at a mean 1.95 Å. One Be has 3 N at 1.68 to 1.73 Å and 1 P at 2.14 Å, and lies 0.54 Å from a site of Ga, which in the perfect crystal has 4 neighbours at a mean 1.95 Å. The host's other largest moves are N by 0.78 Å, Ga by 0.31 Å and Ga by 0.30 Å.", "nearest_atoms_Å": ["Be 0.64 0.70 0.49", "P -0.64 -0.70 -0.49", "N 0.44 0.39 2.14", "N 0.45 2.13 -0.35", "N 1.21 -0.65 -0.44", "Ga -1.19 -2.72 0.30", "Ga -1.19 -0.63 -2.67", "Ga 3.81 0.47 0.33"]}, "Bader_charges_and_volumes_in_HSE06": "P -0.35 e and 18.2 Å³; Be +1.69 e and 1.7 Å³; the perfect host's Ga +1.69 e and 9.1 Å³; the perfect host's N -1.69 e and 13.7 Å³", "elastic_dipole_eV": {"HSE06": [-1.6, 16.3, 11.6, 1.7, 3.5, 4.4], "DD-r²SCAN": [-1.6, 17.1, 12.3, 1.7, 3.5, 4.4], "r²SCAN": [-1.3, 16.5, 11.7, 1.6, 3.3, 4.1]}, "relaxation_volume_Å3": {"HSE06": 7.1, "DD-r²SCAN": 7.1, "r²SCAN": 7.3}, "relaxation_volume_with_the_Fermi_level_at_the_conduction_band_Å3": {"HSE06": 13.3, "DD-r²SCAN": 13.1, "r²SCAN": 13.0}, "slopes_of_the_formation_energy": {"meV_per_%_of_biaxial_strain": {"(0 0 1)": {"HSE06": -92, "DD-r²SCAN": -95, "r²SCAN": -97}}, "meV_per_%_of_strain_under_uniaxial_stress": {"[1 0 0]": {"HSE06": 87, "DD-r²SCAN": 92, "r²SCAN": 85}, "[1 1 0]": {"HSE06": -140, "DD-r²SCAN": -145, "r²SCAN": -139}, "[0 1 0]": {"HSE06": -40, "DD-r²SCAN": -44, "r²SCAN": -45}}}}, {"charge": 0, "net_spin_μB": 1, "structure_in_HSE06": {"point_group_within_0.04_Å": "m", "in_words": "One Be has 3 N at 1.73 to 1.74 Å, and lies 0.45 Å from a site of Ga, which in the perfect crystal has 4 neighbours at a mean 1.95 Å. One P has 3 Ga at 2.24 Å and 1 Be at 2.25 Å, and lies 0.15 Å from a site of N, which in the perfect crystal has 4 neighbours at a mean 1.95 Å. The largest moments, in μB, are 0.43 on P.", "nearest_atoms_Å": ["P -0.91 -0.53 -0.39", "Be 0.91 0.53 0.39", "N 2.08 -0.52 -0.36", "N 0.58 2.06 -0.36", "N 0.59 0.34 2.08", "Ga -2.80 0.45 0.32", "Ga -1.02 -0.59 -2.63", "Ga -1.01 -2.65 0.32"]}, "Bader_charges_and_volumes_in_HSE06": "Be +1.70 e and 1.7 Å³; P -0.94 e and 21.1 Å³", "elastic_dipole_eV": {"HSE06": [6.3, 7.1, 8.9, -0.1, -0.1, -0.7], "DD-r²SCAN": [6.9, 7.8, 9.6, -0.1, -0.1, -0.8], "r²SCAN": [6.1, 7.2, 9.0, 0.0, -0.1, -0.9]}, "relaxation_volume_Å3": {"HSE06": 6.0, "DD-r²SCAN": 6.2, "r²SCAN": 6.1}, "slopes_of_the_formation_energy": {"meV_per_%_of_biaxial_strain": {"(0 0 1)": {"HSE06": -92, "DD-r²SCAN": -100, "r²SCAN": -91}}, "meV_per_%_of_strain_under_uniaxial_stress": {"[1 0 0], [1 1 0]": {"HSE06": -26, "DD-r²SCAN": -28, "r²SCAN": -24}, "[0 1 0]": {"HSE06": -42, "DD-r²SCAN": -46, "r²SCAN": -45}}}}, {"charge": -1, "net_spin_μB": 0, "structure_in_HSE06": {"point_group_within_0.1_Å": "m", "in_words": "One Be has 3 N at 1.79 to 1.80 Å and 1 P at 2.07 Å, and lies 0.32 Å from a site of Ga, which in the perfect crystal has 4 neighbours at a mean 1.95 Å. One P has 1 Be at 2.07 Å and 3 Ga at 2.21 Å, and lies 0.20 Å from a site of N, which in the perfect crystal has 4 neighbours at a mean 1.95 Å.", "nearest_atoms_Å": ["P -0.84 -0.49 -0.35", "Be 0.84 0.49 0.35", "N 2.16 -0.50 -0.35", "N 0.64 2.12 -0.35", "N 0.64 0.37 2.13", "Ga -2.75 0.42 0.30", "Ga -1.01 -0.58 -2.56", "Ga -1.01 -2.59 0.30"]}, "Bader_charges_and_volumes_in_HSE06": "Be +1.69 e and 1.7 Å³; P -1.28 e and 21.5 Å³", "elastic_dipole_eV": {"HSE06": [8.5, 6.9, 10.5, 0.6, 1.0, 1.4], "DD-r²SCAN": [9.1, 7.5, 11.2, 0.6, 1.0, 1.3], "r²SCAN": [8.2, 6.7, 10.4, 0.6, 1.0, 1.3]}, "relaxation_volume_Å3": {"HSE06": 7.0, "DD-r²SCAN": 7.1, "r²SCAN": 6.9}, "relaxation_volume_with_the_Fermi_level_at_the_conduction_band_Å3": {"HSE06": 0.8, "DD-r²SCAN": 1.1, "r²SCAN": 1.2}, "slopes_of_the_formation_energy": {"meV_per_%_of_biaxial_strain": {"(0 0 1)": {"HSE06": -104, "DD-r²SCAN": -112, "r²SCAN": -100}}, "meV_per_%_of_strain_under_uniaxial_stress": {"[1 0 0], [1 1 0]": {"HSE06": -46, "DD-r²SCAN": -48, "r²SCAN": -44}, "[0 1 0]": {"HSE06": -15, "DD-r²SCAN": -17, "r²SCAN": -14}}}}], "levels": [{"transition": "(+1/0)", "above_the_valence_band_eV": {"HSE06": 0.82, "DD-r²SCAN": 0.88, "r²SCAN": 0.09}, "growth_of_its_distance_from_the_valence_band_meV_per_GPa": {"HSE06": -7, "DD-r²SCAN": -6, "r²SCAN": -8}, "growth_of_its_distance_from_the_conduction_band_meV_per_GPa": {"HSE06": 45, "DD-r²SCAN": 43, "r²SCAN": 43}}, {"transition": "(0/-1)", "above_the_valence_band_eV": {"HSE06": 1.17, "DD-r²SCAN": 1.41, "r²SCAN": 0.76}, "growth_of_its_distance_from_the_valence_band_meV_per_GPa": {"HSE06": 6, "DD-r²SCAN": 6, "r²SCAN": 5}, "growth_of_its_distance_from_the_conduction_band_meV_per_GPa": {"HSE06": 32, "DD-r²SCAN": 32, "r²SCAN": 31}}], "agreement_of_the_methods": "Each of the defect's volumes and slopes has 3 methods. Of the 19 that aren't close to zero, they agree on every sign, and their range is a median 8% of the largest size. They agree on the order of the charges' volumes.", "series_in_HSE06": {"hydrostatic_pressure": {"volume_change_%": [-1.5, 0.0, 1.5], "pressure_GPa": [3.09, 0.0, -2.88], "band_gap_eV": [3.341, 3.225, 3.11], "charge_+1": {"change_in_formation_energy_meV": [129, 0, -134], "the_same_at_the_conduction_band_meV": [245, 0, -249], "mean_distance_from_P_to_its_1_nearest_N_Å": [1.853, 1.854, 1.854], "mean_distance_from_Be_to_its_3_nearest_N_Å": [1.689, 1.699, 1.708]}, "charge_0": {"change_in_formation_energy_meV": [111, 0, -112], "mean_distance_from_Be_to_its_3_nearest_N_Å": [1.723, 1.734, 1.745], "mean_distance_from_P_to_its_3_nearest_Ga_Å": [2.231, 2.241, 2.25]}, "charge_-1": {"change_in_formation_energy_meV": [129, 0, -130], "mean_distance_from_Be_to_its_3_nearest_N_Å": [1.778, 1.791, 1.804], "mean_distance_from_P_to_its_1_nearest_Be_Å": [2.063, 2.074, 2.085]}, "(+1/0)_above_the_valence_band_eV": [0.805, 0.823, 0.846], "(0/-1)_above_the_valence_band_eV": [1.188, 1.169, 1.151]}, "biaxial_strain_on_(0 0 1)": {"strain_%": [-2.0, -1.0, 0.0, 1.0, 2.0], "stress_GPa": [-9.77, -4.71, 0.0, 4.37, 8.4], "volume_change_per_unit_strain": 1.52, "band_gap_eV": [3.321, 3.282, 3.225, 3.094, 2.944], "rise_of_the_valence_top_beyond_its_mean_slope_meV": [15, 4, 0, 62, 137], "charge_+1": {"change_in_formation_energy_meV": [140, 82, 0, -44, -100], "the_same_at_the_conduction_band_meV": [236, 139, 0, -175, -381], "mean_distance_from_P_to_its_1_nearest_N_Å": [1.858, 1.855, 1.854, 1.854, 1.854], "mean_distance_from_Be_to_its_3_nearest_N_Å": [1.688, 1.693, 1.699, 1.705, 1.712]}, "charge_0": {"change_in_formation_energy_meV": [158, 85, 0, -98, -208], "mean_distance_from_Be_to_its_3_nearest_N_Å": [1.717, 1.726, 1.734, 1.743, 1.752], "mean_distance_from_P_to_its_3_nearest_Ga_Å": [2.222, 2.231, 2.241, 2.25, 2.26]}, "charge_-1": {"change_in_formation_energy_meV": [192, 100, 0, -167, -347], "mean_distance_from_Be_to_its_3_nearest_N_Å": [1.77, 1.78, 1.791, 1.802, 1.813], "mean_distance_from_P_to_its_1_nearest_Be_Å": [2.043, 2.058, 2.074, 2.091, 2.108]}, "(+1/0)_above_the_valence_band_eV": [0.841, 0.827, 0.823, 0.769, 0.716], "(0/-1)_above_the_valence_band_eV": [1.203, 1.184, 1.169, 1.1, 1.029]}, "uniaxial_stress_along_[1 0 0]_unless_another_is_named": {"strain_%": [-1.0, 0.0, 1.0], "stress_GPa": [-3.15, 0.0, 3.02], "volume_change_per_unit_strain": 0.52, "band_gap_eV": [3.206, 3.225, 3.166], "rise_of_the_valence_top_beyond_its_mean_slope_meV": [39, 0, 36], "charge_+1": {"direction": ["[1 0 0]", null, "[1 1 0]"], "change_in_formation_energy_meV": [-55, 0, -108], "the_same_at_the_conduction_band_meV": [-74, 0, -167], "mean_distance_from_P_to_its_1_nearest_N_Å": [1.852, 1.854, 1.847], "mean_distance_from_Be_to_its_3_nearest_N_Å": [1.7, 1.699, 1.701]}, "charge_0": {"direction": ["[1 0 0]", null, "[0 1 0]"], "change_in_formation_energy_meV": [18, 0, -43], "mean_distance_from_Be_to_its_3_nearest_N_Å": [1.734, 1.734, 1.741], "mean_distance_from_P_to_its_3_nearest_Ga_Å": [2.238, 2.241, 2.244]}, "charge_-1": {"direction": ["[0 1 0]", null, "[1 0 0]"], "change_in_formation_energy_meV": [-25, 0, -82], "mean_distance_from_Be_to_its_3_nearest_N_Å": [1.784, 1.791, 1.793], "mean_distance_from_P_to_its_1_nearest_Be_Å": [2.073, 2.074, 2.082]}, "(+1/0)_above_the_valence_band_eV": [0.896, 0.823, 0.889], "(0/-1)_above_the_valence_band_eV": [1.125, 1.169, 1.13]}}, "run_times": ["HSE06 relaxation and search for lower states of the perfect supercell, in the DFT code (300 atoms): 44 s on one H100.", "HSE06 relaxation and search for lower states, in the DFT code, 3 runs (300 atoms): 48 to 58 s each on one H100.", "HSE06 relaxations and searches for lower states under strain of the perfect supercell, in the DFT code, 5 runs (300 atoms): 83 to 145 s each on one H200.", "HSE06 relaxations and searches for lower states under strain, in the DFT code, 3 runs (300 atoms): 325 to 357 s each on one H100.", "DD-r²SCAN relaxation and search for lower states of the perfect supercell, in the DFT code (300 atoms): 58 s on one H200.", "DD-r²SCAN relaxation and search for lower states, in the DFT code, 3 runs (300 atoms): 65 to 69 s each on one H100.", "r²SCAN relaxation and search for lower states of the perfect supercell, in the DFT code (300 atoms): 103 s on 32 vCPUs (AMD EPYC).", "r²SCAN relaxation and search for lower states, in the DFT code, 3 runs (300 atoms): 148 to 244 s each on 32 vCPUs (AMD EPYC 9755, Intel Xeon 6975P-C)."]}